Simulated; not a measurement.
{"formula": "Sc5SiO5", "space_group": "C2/m", "property": "plasma frequency and Fermi velocity", "method": {"name": "r²SCAN", "program": "The DFT code and BoltzTraP2 26.3.1", "known_error": "In our tests on 28 metals, its plasma frequencies missed the measured ones by 13% in the median and were mostly too high, most of all in the magnets Fe and FeSn, at 1.7 and 2.6 times the measured."}, "notes": ["BoltzTraP2 interpolated the bands from 396 irreducible k-points. The sums over the Fermi surface are at 300 K, without spin–orbit coupling. The plasma frequency is Drude's, unscreened. All electrons are taken to have one mean free path λ, which isn't calculated. Correlations that make electrons heavier are left out."], "caution": "The crystal's structure or ground state is in some doubt; see the notes after the results.", "structure": {"cell": {"a": 11.006, "b": 4.728, "c": 6.757, "beta": 116.22}, "sites": [["Sc", "2a", 0, 0, 0], ["Sc", "4i", 0.2799, 0, 0.6656], ["Sc", "4i", 0.3526, 0, 0.2025], ["Si", "2b", 0, 0.5, 0], ["O", "2d", 0, 0.5, 0.5], ["O", "4i", 0.1721, 0, 0.8433], ["O", "4i", 0.2025, 0, 0.3225]], "relaxed_in": "r²SCAN", "starting_structure": "a guess, made by putting other elements into a known structure and scaling its cell"}, "values": {"plasma_frequency_eV": 2.64, "rms_fermi_velocity_1e5_m_per_s": 4.63, "resistivity_times_mean_free_path_1e-16_ohm_m2": 33.6, "lowest_plasma_frequency_eV": 1.51, "highest_plasma_frequency_eV": 3.93, "resistivity_times_mean_free_path_along_best_axis_1e-16_ohm_m2": 16.0, "resistivity_times_mean_free_path_along_worst_axis_1e-16_ohm_m2": 88.7}, "ground_state": {"method": "r²SCAN", "program": "dft", "energy_above_hull_meV_per_atom": 429, "magnetic_order": "none"}, "notes_on_the_results": {"notes": ["The plasma frequency is 3.93 eV along b, 1.78 at 29° from the normal to the ab plane and 1.51 at 29° from a, with a root mean square of 2.64.", "The resistivity times λ is 16.0 × 10⁻¹⁶ Ω m² along b, 64.8 at 28° from the normal to the bc plane and 88.7 at 28° from c, with a harmonic mean of 33.6.", "The remaining notes are on the crystal's structure and ground state.", "The crystal's relaxation moved far from the starting structure."]}, "run_times": {"this_property": ["r²SCAN single point with band energies, 3 runs (11 atoms, 288 k-points): from 8 s (bands at 396 k-points) to 14 s (bands at 320 k-points) on 16 vCPUs (AMD EPYC), summing to 31 s.", "BoltzTraP2, band interpolation and Boltzmann transport, 2 runs (11 atoms, 3 bands): 3 s (139 irreducible k-points) and 3 s (396 irreducible k-points) on 4 vCPUs (AMD EPYC).", "Together these used 8.7 vCPU-minutes."]}}